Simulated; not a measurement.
{"formula": "BaLa2Te4", "space_group": "Pnma", "property": "pair of antisites", "of": {"defect": "two of Ba, La and Te on each other's sites", "charge": 0}, "method": {"name": "r²SCAN+rVV10 supercell, relaxed in a fixed cell", "program": "dft", "known_error": "It wasn't checked against measurement; in seven tests a larger cell changed it by up to 0.34 eV, and may change it by more where the two atoms aren't neighbours or leave their sites."}, "notes": ["Only the neutral defect was calculated, though in a crystal with a gap a charged one may cost less.", "An element's sites are numbered in the order in which the structure lists them.", "The values leave out spin–orbit coupling.", "The remaining notes are on the crystal's structure and ground state.", "Without spin–orbit coupling, a narrow gap in r²SCAN+rVV10 of a compound of Sb, Te, Hg or Tl can be too wide as well as too narrow.", "With spin–orbit coupling a gap in r²SCAN+rVV10 is usually too narrow, so it needn't be nearer the real one than the gap without."], "caution": "The crystal's structure or ground state is in some doubt; see the notes after the results.", "values": {"energy_to_exchange_two_nearby_atoms_eV": null}, "structure": {"cell": {"a": 13.236, "b": 4.723, "c": 16.795}, "sites": [["Ba", "4c", 0.2355, 0.25, 0.1588], ["La", "4c", 0.3922, 0.25, 0.4013], ["La", "4c", 0.4392, 0.25, 0.894], ["Te", "4c", 0.1558, 0.25, 0.5104], ["Te", "4c", 0.2275, 0.25, 0.8101], ["Te", "4c", 0.4395, 0.25, 0.5879], ["Te", "4c", 0.4949, 0.25, 0.2188]], "relaxed_in": "r²SCAN+rVV10", "starting_structure": "a guess, made by putting other elements into another crystal's structure, and relaxing or resizing it with learned potentials"}, "ground_state": {"method": "r²SCAN+rVV10", "program": "dft", "energy_above_hull_meV_per_atom": 17, "magnetic_order": "none"}, "notes_on_the_results": {"notes": ["Its energy isn't settled. A pair that lies 5.87 eV above the cheapest fails a check. It moves atoms over 5.2 Å away by up to 0.5 Å, so the whole supercell is changing its structure. In a supercell of 84 atoms that repeats every 13.2 Å, the calculation gave 0.72 eV for the exchange of Ba–La1 (4.57 Å). A lone swap's energy in this crystal may be very different, so nothing here counts as a value. A learned potential (PET-OMat) gave DFT its first guess.", "The remaining notes are on the crystal's structure and ground state.", "The crystal lies 17 meV per atom above another structure of this formula, one built by analogy in space group I-42d.", "The ground state's band edges weren't searched for again with spin–orbit coupling, so its gap with that may be too wide."]}, "run_times": {"this_property": ["The learned potential PET-OMat, relaxations of a supercell with an antisite pair, 2 runs (84 atoms): 1.7 min (21 defect positions) and 2.5 min (22 defect positions) on 16 vCPUs (AMD EPYC).", "r²SCAN+rVV10 relaxation in a fixed cell, 15 runs (84 atoms, 2 k-points): from 4.0 min (4 steps) to 1.7 h (26 steps) on 16 vCPUs, summing to 4.6 h.", "r²SCAN+rVV10 single point, 30 runs: from 34 s (28 atoms, 24 k-points) to 14 min (84 atoms, 2 k-points, spin-polarised) on 16 vCPUs, summing to 2.5 h.", "Together these used 115 vCPU-hours.", "Its runs, timed or not, include those on the perfect crystal."]}}